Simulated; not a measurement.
{"formula": "Cs4NiP2S8", "space_group": "P-1", "property": "orbital make-up of the electronic states", "method": {"name": "r²SCAN+rVV10, with Löwdin's projections of the states", "program": "our DFT code", "known_error": "In our tests on 61 crystals, our DFT code and VASP agreed within 0.05 eV on a centre and 1 point on a share nine times in ten, but another choice of orbitals often changes a share by 10 to 60% of itself, and typically moves a centre by 0.1 eV, or by 0.3 for an early metal's d and 0.7 for a metal's p."}, "notes": ["Our DFT code projects the states on free atoms' orbitals, made orthogonal by Löwdin's method, and our own script averages over energy, so counts and shares are approximate.", "A shell's centre is the mean energy of the middle 80% of its filled states, over all its element's atoms, and its marks are the means around their 10% and 90% points. Its count includes its share of the bonds, so a formally empty shell has one too.", "Energies are from the valence-band top, and states are counted down to −12 eV, or −17 for Cs 5p, P 3p and S 3p. A shell may have gaps between its marks, so its centre is a mean and needn't be a level. Weight in a distant band can pull a mark far out, and the centre too.", "The shares of the highest filled and the lowest empty state are means over any states that are degenerate with them. Those within 0.3 eV can differ, since a flatter band nearby can outweigh that state.", "The rest of the states lies in shells that aren't named, such as most elements' outer s, or in no orbital, as between the atoms. Most metals' empty p shells aren't projected on, so their neighbours' counts and shares take in part of that weight.", "The empty d shell of Cs isn't projected on, so the other atoms' shares take in part of that weight.", "These states are calculated without spin–orbit coupling, which would split Cs 5p.", "The remaining notes are on the crystal's structure and ground state.", "The gap in r²SCAN+rVV10 is typically 20 to 30% too narrow, by our tests."], "structure": {"cell": {"a": 6.963, "b": 7.176, "c": 9.4, "alpha": 87.2, "beta": 72.22, "gamma": 83.56}, "sites": [["Cs", "2i", 0.2924, 0.2994, 0.1289], ["Cs", "2i", 0.2989, 0.7534, 0.4724], ["Ni", "1a", 0, 0, 0], ["P", "2i", 0.1512, 0.2529, 0.7368], ["S", "2i", 0.1408, 0.8071, 0.1386], ["S", "2i", 0.2018, 0.2469, 0.5145], ["S", "2i", 0.2273, 0.491, 0.7987], ["S", "2i", 0.2875, 0.015, 0.8194]], "relaxed_in": "r²SCAN+rVV10", "starting_structure": "a guess, made by putting other elements into another crystal's structure, and relaxing or resizing it with learned potentials"}, "values": {"filled_shells": {"Cs 5p": {"electrons_per_atom": 6.0, "centre_eV": -8.1, "lower_mark_eV": -8.5, "upper_mark_eV": -7.6}, "Ni 3d": {"electrons_per_atom": 8.7, "centre_eV": -1.08, "lower_mark_eV": -3.4, "upper_mark_eV": 0.0}, "P 3p": {"electrons_per_atom": 2.8, "centre_eV": null, "lower_mark_eV": null, "upper_mark_eV": -4.5}, "S 3p": {"electrons_per_atom": 4.7, "centre_eV": -2.62, "lower_mark_eV": -6.1, "upper_mark_eV": -0.8}}, "shares_within_0.3_eV_of_the_valence_band_top_percent": {"Ni 3d": 65, "S 3p": 33, "the rest": 3}, "shares_within_0.3_eV_of_the_conduction_band_bottom_percent": {"S 3p": 45, "Ni 3d": 43, "P 3p": 2, "the rest": 11}, "shares_of_the_highest_filled_state_percent": {"Ni 3d": 58, "S 3p": 40, "the rest": 2}, "shares_of_the_lowest_empty_state_percent": {"Ni 3d": 43, "S 3p": 43, "P 3p": 2, "the rest": 12}}, "ground_state": {"method": "r²SCAN+rVV10", "program": "our DFT code", "energy_above_hull_meV_per_atom": 0, "magnetic_order": "none"}, "notes_on_the_results": {"notes": ["Part of P 3p lies far down, among the s bands, which pull its lower mark down to −13.3 eV, and can pull its centre too, which comes out at −7.95 eV, so neither is given as a value.", "The highest energy at which Cs 5p holds most of the states is −7.44 eV, and the next band begins 1.75 eV above that."]}, "run_times": {"this_property": ["Our DFT code, r²SCAN+rVV10 single point with density of states (15 atoms, 48 k-points, 504-point k-mesh for the density of states): 1.9 min on 16 vCPUs (Intel Xeon)."]}}